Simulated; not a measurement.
{"series": "Wet etching by H₃PO₄, with 3 further water molecules: PO(OH)₂ bound to a bridge", "what_changes": "the group that leaves", "about": "These values are gathered from the members' own records, and the series may have further members that aren't given here. A pair of members is compared in the methods that have both. The methods disagree on it if two put it in opposite orders, each by more than any stated margin, and it's otherwise too close to tell if one is within that margin. Signs are counted likewise. A percentage is null where the mean size is within the margin. Agreement between methods doesn't show that they're right.", "quantities": [{"quantity": "the free-energy barrier at 25 °C, in kJ/mol, as the largest rise from the separate reactants, their complex or an intermediate", "methods_and_checks": ["Each cluster is a free molecule, whose name gives the bond that breaks after a dash, or as atoms 1 and 2 of its SMILES, and one step's rate isn't a film's etch rate. The functionals' values are def2-TZVPD single points by PySCF 2.15.1, in SMD water unless another continuum is named, on B3LYP-D4's structures, which a learned potential proposed, and with B3LYP-D4's vibrations. Any CCSD(T) is Psi4 1.11's DLPNO, with MP2's correction to the basis limit and ωB97M-V's solvation. The separate reactants are the cluster alone, and the etchant with its waters, each at 1 mol/L but for water, which is pure. Every method's barrier is along the path whose top is the lowest found by ωB97M-V, though it may start from a minimum beside that path, and every method's highest free energy is on that same path, which needn't be the lowest by the other methods. These calculations missed their check against measurements. ωB97M-V's barriers are 13 kJ/mol (17%) off on average for molecules in water, and order 49 of 53 clearly different pairs rightly, but its differences are about as far off as the measured ones are large. Against films' etch rates it's 27 kJ/mol (30%) off for Si, Ge and their compounds, and 44 (54%) too low for metals' oxides. It orders only 24 of 35 clear pairs of films rightly, and wrongly makes nitride faster than silica in dilute HF, and Ge slower than Si in H₂O₂."], "members": [{"member": "PO(OH)₂–OSi(OH)₃", "note": "Direct.", "ωB97M-V": 152.9, "PBE0-D3(BJ)": 154.4, "r²SCAN-D4": 146.4, "LC-ωPBE-D3(BJ)": 159.3, "ωB97M-V in C-PCM": 166.2}, {"member": "PO(OH)₂–OPO(OH)₂", "note": "Associative.", "ωB97M-V": 102.6, "PBE0-D3(BJ)": 113.1, "r²SCAN-D4": 109.9, "LC-ωPBE-D3(BJ)": 106.9, "ωB97M-V in C-PCM": 101.9}], "agreement": {"margin": 4.0, "all methods": {"on_each_member's_sign": {"agree": 2, "disagree": 0}, "on_each_pair's_order": {"agree": 1, "disagree": 0}}, "PBE0-D3(BJ) against ωB97M-V": {"on_each_member's_sign": {"agree": 2, "disagree": 0}, "on_each_pair's_order": {"agree": 1, "disagree": 0}, "mean_difference": 6.0, "mean_absolute_difference_as_percent_of_the_mean_size": 4.7, "mean_absolute_difference_in_changes_between_members_as_percent_of_their_mean_size": 17.9}, "r²SCAN-D4 against ωB97M-V": {"on_each_member's_sign": {"agree": 2, "disagree": 0}, "on_each_pair's_order": {"agree": 1, "disagree": 0}, "mean_difference": 0.4, "mean_absolute_difference_as_percent_of_the_mean_size": 5.4, "mean_absolute_difference_in_changes_between_members_as_percent_of_their_mean_size": 27.4}, "LC-ωPBE-D3(BJ) against ωB97M-V": {"on_each_member's_sign": {"agree": 2, "disagree": 0}, "on_each_pair's_order": {"agree": 1, "disagree": 0}, "mean_difference": 5.35, "mean_absolute_difference_as_percent_of_the_mean_size": 4.2, "mean_absolute_difference_in_changes_between_members_as_percent_of_their_mean_size": 4.2}, "ωB97M-V in C-PCM against ωB97M-V": {"on_each_member's_sign": {"agree": 2, "disagree": 0}, "on_each_pair's_order": {"agree": 1, "disagree": 0}, "mean_difference": 6.3, "mean_absolute_difference_as_percent_of_the_mean_size": 5.5, "mean_absolute_difference_in_changes_between_members_as_percent_of_their_mean_size": 27.8}}}, {"quantity": "the path's highest free energy above the separate reactants at 25 °C, in kJ/mol", "methods_and_checks": ["Each cluster is a free molecule, whose name gives the bond that breaks after a dash, or as atoms 1 and 2 of its SMILES, and one step's rate isn't a film's etch rate. The functionals' values are def2-TZVPD single points by PySCF 2.15.1, in SMD water unless another continuum is named, on B3LYP-D4's structures, which a learned potential proposed, and with B3LYP-D4's vibrations. Any CCSD(T) is Psi4 1.11's DLPNO, with MP2's correction to the basis limit and ωB97M-V's solvation. The separate reactants are the cluster alone, and the etchant with its waters, each at 1 mol/L but for water, which is pure. Every method's barrier is along the path whose top is the lowest found by ωB97M-V, though it may start from a minimum beside that path, and every method's highest free energy is on that same path, which needn't be the lowest by the other methods. These calculations missed their check against measurements. ωB97M-V's barriers are 13 kJ/mol (17%) off on average for molecules in water, and order 49 of 53 clearly different pairs rightly, but its differences are about as far off as the measured ones are large. Against films' etch rates it's 27 kJ/mol (30%) off for Si, Ge and their compounds, and 44 (54%) too low for metals' oxides. It orders only 24 of 35 clear pairs of films rightly, and wrongly makes nitride faster than silica in dilute HF, and Ge slower than Si in H₂O₂."], "members": [{"member": "PO(OH)₂–OSi(OH)₃", "ωB97M-V": 145.0, "PBE0-D3(BJ)": 130.7, "r²SCAN-D4": 120.0, "LC-ωPBE-D3(BJ)": 146.9, "ωB97M-V in C-PCM": 162.5}, {"member": "PO(OH)₂–OPO(OH)₂", "PBE0-D3(BJ)": 72.2, "r²SCAN-D4": 67.8, "LC-ωPBE-D3(BJ)": 76.3, "ωB97M-V in C-PCM": 85.7}]}]}